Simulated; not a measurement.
{"material": "amorphous Si₇₃Sc₂₀La₇ oxynitride with 23% N", "family": "silicate, aluminate and oxynitride glasses", "design": {"Al": 0, "Mg": 0, "Sr": 0, "La": 7, "Y": 0, "Sc": 20, "Ta": 0, "Ti": 0, "nitrogen": 23}, "nominal_atomic_percent": {"Si": 27.31, "Sc": 7.48, "La": 2.62, "O": 48.19, "N": 14.39}, "method": "One small cell of this glass, which a learned potential quenched from the melt. r²SCAN in the DFT code relaxed the atoms without spin, in a cell whose volume the potential had set, and HSE06 was run on the result. A gap lies between a cell's highest filled and lowest empty levels at Γ, so tail and defect states count. The formation energy is from the elements' crystals and O₂ and N₂ molecules, with no correction. The quench is many orders of magnitude faster than any real melt's, and the glass has no hydrogen or pores, so a deposited film may be denser or lighter. This composition may crystallise, unmix or lose nitrogen when it is really melted.", "check_against_measurements": "None of these values has been checked against measurements.", "atoms_in_the_cell": {"La": 2, "N": 12, "O": 38, "Sc": 6, "Si": 22}, "shows_crystalline_order": false, "formation_energy_ev_per_atom": -2.574, "r2scan_gap_ev": 3.596, "hse06_gap_ev": 4.726, "relaxation": {"converged": true, "steps": 8, "energy_change_ev": -0.138, "largest_force_left_ev_per_angstrom": 0.065}, "structure_from_the_learned_potential": {"cubic_cell_side_angstrom": 10.206, "positions_angstrom": {"La": [[3.582, 2.478, 4.928], [1.687, 4.893, 9.488]], "N": [[1.241, 2.642, 4.064], [7.687, 10.11, 6.69], [0.395, 4.612, 2.055], [9.833, 7.491, 2.612], [3.629, 0.779, 0.815], [0.904, 1.919, 1.391], [6.679, 5.269, 0.052], [4.743, 7.723, 9.895], [10.127, 2.167, 8.497], [10.141, 9.808, 7.279], [9.723, 3.909, 6.166], [8.792, 0.102, 2.074]], "O": [[1.228, 9.596, 1.454], [8.113, 3.216, 1.132], [3.826, 8.521, 2.285], [4.506, 1.083, 8.51], [6.917, 5.161, 6.06], [9.091, 6.766, 5.111], [3.748, 5.808, 1.467], [1.549, 0.335, 9.36], [6.468, 2.333, 5.783], [8.693, 9.858, 9.531], [3.448, 8.933, 7.748], [2.981, 3.516, 2.299], [7.48, 8.338, 3.494], [7.613, 3.384, 7.845], [3.228, 3.143, 9.677], [4.063, 0.859, 3.476], [8.864, 3.286, 3.634], [8.004, 5.468, 2.442], [0.943, 6.793, 0.57], [2.316, 1.009, 6.987], [2.057, 6.678, 3.155], [5.823, 2.453, 10.151], [5.868, 6.937, 2.1], [9.579, 1.369, 5.162], [4.84, 4.004, 6.764], [5.994, 9.994, 1.9], [1.975, 9.269, 4.064], [9.673, 4.908, 8.483], [5.606, 3.863, 2.047], [2.774, 6.424, 8.309], [4.331, 4.737, 4.086], [6.873, 0.461, 4.223], [8.259, 7.705, 7.932], [9.568, 9.232, 4.643], [7.869, 7.492, 0.506], [3.919, 7.425, 4.813], [5.229, 6.994, 7.474], [4.866, 0.366, 6.131]], "Sc": [[9.646, 8.518, 0.86], [8.783, 5.831, 6.695], [6.609, 6.965, 9.036], [4.911, 5.93, 5.722], [0.524, 0.233, 3.231], [9.18, 1.401, 0.455]], "Si": [[6.505, 3.721, 0.674], [7.33, 9.865, 2.862], [9.326, 3.445, 7.755], [4.516, 7.274, 1.266], [3.768, 0.237, 7.382], [1.386, 3.182, 2.457], [8.604, 9.314, 8.003], [6.453, 3.698, 6.693], [8.923, 4.167, 2.306], [7.159, 6.303, 1.348], [0.784, 6.387, 2.151], [4.273, 1.949, 9.867], [3.938, 7.516, 8.403], [1.907, 0.676, 0.702], [9.238, 10.205, 5.896], [4.208, 4.579, 2.477], [9.941, 2.947, 4.835], [2.867, 7.988, 3.754], [0.896, 0.867, 7.975], [6.464, 0.691, 5.761], [8.959, 7.836, 3.954], [4.41, 0.045, 2.153]]}}, "structure_relaxed_by_dft": {"cubic_cell_side_angstrom": 10.206, "positions_angstrom": {"La": [[3.603, 2.48, 4.923], [1.664, 4.826, 9.491]], "N": [[1.263, 2.731, 4.085], [7.716, 10.16, 6.696], [0.374, 4.62, 2.061], [9.823, 7.515, 2.601], [3.629, 0.779, 0.834], [0.906, 1.907, 1.407], [6.678, 5.265, 0.026], [4.751, 7.711, 9.881], [10.199, 2.212, 8.495], [10.158, 9.843, 7.267], [9.699, 3.919, 6.173], [8.763, 0.122, 2.095]], "O": [[1.222, 9.592, 1.423], [8.091, 3.227, 1.146], [3.812, 8.503, 2.28], [4.559, 1.019, 8.53], [6.956, 5.173, 6.15], [9.071, 6.765, 5.088], [3.726, 5.826, 1.452], [1.59, 0.33, 9.344], [6.466, 2.344, 5.793], [8.73, 9.891, 9.543], [3.438, 8.906, 7.736], [2.965, 3.538, 2.262], [7.456, 8.338, 3.503], [7.615, 3.331, 7.868], [3.247, 3.09, 9.625], [4.049, 0.828, 3.479], [8.849, 3.309, 3.649], [7.991, 5.493, 2.437], [0.927, 6.798, 0.582], [2.365, 1.037, 6.997], [2.039, 6.651, 3.172], [5.844, 2.431, 10.16], [5.852, 6.907, 2.099], [9.619, 1.39, 5.146], [4.863, 4.02, 6.742], [5.981, 9.969, 1.912], [1.959, 9.233, 4.053], [9.634, 4.912, 8.49], [5.56, 3.886, 2.022], [2.76, 6.391, 8.329], [4.314, 4.734, 4.085], [6.861, 0.477, 4.228], [8.257, 7.764, 7.949], [9.537, 9.245, 4.635], [7.843, 7.509, 0.498], [3.934, 7.413, 4.804], [5.211, 6.969, 7.474], [4.874, 0.352, 6.135]], "Sc": [[9.683, 8.447, 0.799], [8.851, 5.83, 6.683], [6.612, 6.968, 9.005], [4.957, 5.922, 5.707], [0.516, 0.183, 3.201], [9.124, 1.388, 0.506]], "Si": [[6.478, 3.733, 0.673], [7.312, 9.863, 2.88], [9.324, 3.445, 7.769], [4.515, 7.271, 1.255], [3.784, 0.211, 7.387], [1.379, 3.196, 2.456], [8.631, 9.363, 8.01], [6.473, 3.69, 6.725], [8.909, 4.184, 2.317], [7.146, 6.308, 1.323], [0.776, 6.395, 2.16], [4.291, 1.913, 9.864], [3.921, 7.489, 8.402], [1.908, 0.671, 0.691], [9.254, 0.032, 5.885], [4.177, 4.609, 2.475], [9.951, 2.971, 4.835], [2.857, 7.958, 3.758], [0.927, 0.891, 7.977], [6.47, 0.706, 5.774], [8.94, 7.847, 3.95], [4.397, 0.016, 2.16]]}}, "run_times": ["a learned potential's quench at 7 K/ps in LAMMPS, 4 melts to a run, 4 runs (398 to 401 atoms): 4,602 to 4,833 s each on 4 vCPUs (AMD EPYC).", "a learned potential's quench of 6 small cells in LAMMPS (80 atoms): 231 s on 4 vCPUs (AMD EPYC).", "r²SCAN relaxation, 6 runs (80 to 83 atoms): 32 to 89 s each on 16 vCPUs (AMD EPYC, Intel Xeon).", "r²SCAN single point, 6 runs (80 to 83 atoms): 6 to 21 s each on 16 vCPUs (AMD EPYC, Intel Xeon).", "HSE06 single point, 6 runs (80 to 83 atoms): 13 to 27 s each on 16 vCPUs (AMD EPYC, Intel Xeon)."]}